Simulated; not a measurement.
{"property": "migration barrier, by several methods", "host": "Ge", "host_structure": "diamond-cubic", "defect": "interstitial Cu", "charge": 1, "unpaired_electrons": 0, "definition": "The highest point of the lowest path that was found on which the guest can travel without end in at least one direction, counted from the defect's lowest form (a form is a relaxed local minimum), at a fixed charge and spin. As for diffusion in equilibrium, the path needn't pass through that form, though a guest that starts there has to get out of it first. The guest may take a host atom's site while that atom stays beside it (within 3.3 Å for the lowest form, unless the path has a lower one, and about 4.7 Å on the way, or 0.3 Å more in the larger cell). It leaves out the energy to form the defect, and any trapping at others. That path is r²SCAN's, for travel in all three dimensions. A rough first look in r²SCAN tried the charges +2, +1 and 0, and set aside +2 and 0, for which it had no lowest form that held its carriers. This one was taken as the only one left. It needn't be the stable one at a given Fermi level.", "in_every_method": "The structures are r²SCAN's, in fixed supercells on the host's r²SCAN lattice, and the other methods' values are at those. A method shares the doubts of those that it builds on. There is no zero-point, thermal or spin–orbit term, and the two functionals have no added dispersion term. The values are for supercells with no spin polarisation, and a state with opposite moments on two parts of the defect can be lower. A charged cell has a uniform background, and no correction, which would nearly cancel in a barrier.", "check_against_measurements": "The measured barriers were of guests and vacancies, mostly in silicon, all under 2.1 eV, and none of a halogen. RPA+ and CCSD(T) came no nearer than r²SCAN. The search can miss a lower form or path, which no later method would mend, and a measured barrier can include trapping or be along a harder direction.", "methods": [{"method": "r²SCAN", "program": "dft", "how": "Plane-wave PAW DFT, on the host's r²SCAN lattice, with the supercell fixed and all atoms free. Forms were relaxed from many starts and joined by climbing-image elastic bands, in r²SCAN at 420 eV, in 64 sites with 2×2×2 k-points. The search then went on from its low forms and hops in 216 sites with one mean-value k-point. In all it took 43 relaxations and 16 bands in r²SCAN. r²SCAN's barrier is from single points on the deciding structures, at 520 eV with 2×2×2 k-points. Those runs were made earlier, and aren't among the times below.", "known_error": "It missed 20 measured barriers in covalent semiconductors by 0.11 eV on average (at worst 0.75 too low).", "doubts": ["Some of these results are doubtful; see the notes after them."], "barrier_eV": 0.07, "notes_on_the_results": {"doubts": ["The lowest form's or the saddle's largest moves, in the smaller cell and then in HSE06, add up to over 0.8 Å, so HSE06's value is less sure. That was in the earlier runs, in which HSE06 also relaxed the structures."]}}, {"method": "HSE06", "program": "dft", "how": "r²SCAN's value, plus the change from r²SCAN to HSE06 in self-consistent single points, in 64 sites at 520 eV with 2×2×2 k-points.", "known_error": "It missed 20 measured barriers in covalent semiconductors by 0.14 eV on average (at worst 0.76 too low).", "doubts": ["Some of these results are doubtful; see the notes after them."], "barrier_eV": 0.0, "notes_on_the_results": {"doubts": ["In this method r²SCAN's two structures are level within 0.03 eV, so they probably aren't its own minimum and saddle, and its own barrier may be higher."]}}, {"method": "RPA+ on r²SCAN's orbitals", "program": "dft", "how": "r²SCAN's value, plus the change from r²SCAN to exact exchange with random-phase correlation and a local short-range correction, evaluated once on r²SCAN's orbitals. That is for the whole cell of 64 sites at 500 eV, without the cores' correlation, at the one k-point (½, ½, 0).", "known_error": "It missed 19 measured barriers in covalent semiconductors by 0.11 eV on average (at worst 0.78 too low). Another k-point moved its change by up to 0.24 eV in a test with a small gap, and by 0.03 or less in four others.", "doubts": ["Some of these results are doubtful; see the notes after them."], "barrier_eV": 0.01, "each_run_with_its_scf": ["33.1 minutes on 32 vCPUs, with 26 GiB", "40.1 minutes on 32 vCPUs, with 26 GiB"], "notes_on_the_results": {"doubts": ["In this method r²SCAN's two structures are level within 0.03 eV, so they probably aren't its own minimum and saddle, and its own barrier may be higher."]}}, {"method": "RPA+ on HSE06's orbitals", "program": "dft", "how": "HSE06's value, plus the change from HSE06 to exact exchange with random-phase correlation and a local short-range correction, evaluated once on HSE06's orbitals. That is for the whole cell of 64 sites at 500 eV, without the cores' correlation, at the one k-point (½, ½, 0).", "known_error": "It missed 20 measured barriers in covalent semiconductors by 0.11 eV on average (at worst 0.77 too low). Other k-points moved its change by up to 0.05 eV in five hops in Si and Ge.", "doubts": ["Some of these results are doubtful; see the notes after them."], "barrier_eV": 0.0, "each_run_with_its_scf": ["43.9 minutes on 32 vCPUs, with 34 GiB", "50.7 minutes on 32 vCPUs, with 34 GiB"], "notes_on_the_results": {"doubts": ["In this method r²SCAN's two structures are level within 0.03 eV, so they probably aren't its own minimum and saddle, and its own barrier may be higher.", "The program warned of gap_may_close, as given below."]}}, {"method": "CCSD(T) embedded in RPA+", "program": "dft", "how": "The value in RPA+ on HSE06's orbitals, plus the change when coupled cluster with singles, doubles and perturbative triples replaces it for a region around the defect, in the same cell and at the same k-point. It keeps about 8 to 11 virtual natural orbitals for each occupied one, with an MP2 correction for more. The rest of the crystal stays in RPA+.", "known_error": "It missed 20 measured barriers in covalent semiconductors by 0.11 eV on average (at worst 0.73 too low). A larger region or more virtual orbitals moved it by up to 0.03 eV in five simple closed-shell hops.", "why_null": "It wasn't run, since a region of whole shells, with all the nearest neighbours of the atoms that change, would have over about 48 occupied orbitals, the limit that was set for these machines' memory.", "barrier_eV": null}], "warnings_in_those_runs": {"gap_may_close": "In an SCF for embedding: The band gap may be spurious or overestimated because this calculation uses exact exchange with too few k-points."}, "structures": {"about": "r²SCAN's places in the smaller cell, in Å, of the atoms near the change, at the minimum and then at the saddle, where like atoms are paired by nearness. The saddle needn't lie beside the minimum, so the arrows needn't show a single hop, and an atom's periodic image may be nearer to the guest than the place that is shown.", "unit_cell_ang": [[5.675, 0.0, 0.0], [0.0, 5.675, 0.0], [0.0, 0.0, 5.675]], "supercell_ang": [[0.0, -11.35, 0.0], [-11.35, 0.0, 0.0], [0.0, 0.0, -11.35]], "atoms": ["Cu 0.00 0.00 0.00 → 0.56 -0.56 -0.56", "Ge 2.20 0.75 0.76 → 2.18 0.77 0.78", "Ge -0.76 0.75 -2.20 → -0.77 0.77 -2.17", "Ge 0.72 2.23 -0.72 → 0.70 2.16 -0.70", "Ge -0.76 -2.21 0.76 → -0.77 -2.18 0.77", "Ge -2.23 -0.73 -0.72 → -2.17 -0.70 -0.70", "Ge 0.72 -0.73 2.23 → 0.70 -0.70 2.17", "Ge 2.10 -2.10 -2.10 → 2.11 -2.11 -2.11", "Ge 0.69 -0.70 -3.55 → 0.68 -0.69 -3.56", "Ge 3.55 -0.70 -0.69 → 3.56 -0.69 -0.68", "Ge 0.69 -3.56 -0.69 → 0.68 -3.56 -0.68"]}, "run_times": ["r²SCAN single point, in the DFT code, 2 runs (65 atoms): 35 s each on 16 vCPUs (AMD EPYC).", "HSE06 single point, in the DFT code, 2 runs (65 atoms): 194 to 199 s each on 16 vCPUs (AMD EPYC).", "RPA+ single point on r²SCAN's orbitals, in the DFT code, 2 runs (65 atoms): 1,985 to 2,409 s each on 32 vCPUs (AMD EPYC).", "RPA+ single point on HSE06's orbitals, in the DFT code, 2 runs (65 atoms): 2,635 to 3,045 s each on 32 vCPUs (AMD EPYC)."]}